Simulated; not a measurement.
{"material": "amorphous Mg₄₈Si₄₅Ti₇ oxynitride with 12% N", "family": "silicate, aluminate and oxynitride glasses", "design": {"Al": 0, "Mg": 48, "Sr": 0, "La": 0, "Y": 0, "Sc": 0, "Ta": 0, "Ti": 7, "nitrogen": 12}, "nominal_atomic_percent": {"Mg": 19.72, "Si": 18.49, "Ti": 2.88, "O": 51.84, "N": 7.07}, "method": "One small cell of this glass, which a learned potential quenched from the melt. r²SCAN in the DFT code relaxed the atoms without spin, in a cell whose volume the potential had set, and HSE06 was run on the result. A gap lies between a cell's highest filled and lowest empty levels at Γ, so tail and defect states count. The formation energy is from the elements' crystals and O₂ and N₂ molecules, with no correction. The quench is many orders of magnitude faster than any real melt's, and the glass has no hydrogen or pores, so a deposited film may be denser or lighter. This composition may crystallise, unmix or lose nitrogen when it is really melted.", "check_against_measurements": "None of these values has been checked against measurements.", "atoms_in_the_cell": {"Mg": 16, "N": 6, "O": 41, "Si": 15, "Ti": 2}, "shows_crystalline_order": false, "formation_energy_ev_per_atom": -2.69, "r2scan_gap_ev": 3.009, "hse06_gap_ev": 4.212, "relaxation": {"converged": true, "steps": 8, "energy_change_ev": -0.113, "largest_force_left_ev_per_angstrom": 0.056}, "structure_from_the_learned_potential": {"cubic_cell_side_angstrom": 9.954, "positions_angstrom": {"Mg": [[4.724, 2.689, 4.457], [0.01, 2.139, 8.443], [8.231, 4.883, 9.487], [5.932, 7.788, 6.968], [9.43, 3.445, 5.207], [3.378, 8.989, 5.302], [2.914, 6.958, 7.94], [3.885, 0.196, 2.87], [9.229, 9.59, 1.529], [9.113, 7.489, 8.037], [7.913, 7.658, 4.601], [2.94, 4.15, 6.151], [6.595, 1.131, 1.687], [2.385, 1.623, 0.847], [9.305, 0.561, 5.952], [0.988, 6.935, 0.476]], "N": [[4.637, 5.369, 0.843], [1.817, 5.836, 6.616], [5.691, 4.331, 3.449], [2.605, 3.43, 4.235], [2.2, 5.465, 9.302], [6.391, 1.665, 8.465]], "O": [[4.884, 6.693, 8.314], [7.825, 9.662, 4.923], [0.947, 8.092, 8.798], [0.483, 1.327, 0.483], [0.909, 8.435, 1.895], [1.922, 6.179, 2.338], [0.356, 5.113, 4.47], [8.478, 1.446, 2.183], [4.999, 4.147, 5.965], [4.4, 0.571, 1.005], [8.675, 2.28, 6.832], [6.382, 6.509, 5.334], [3.279, 0.981, 4.91], [7.548, 8.891, 7.788], [6.618, 4.152, 8.475], [7.544, 4.146, 5.487], [7.493, 9.893, 0.309], [2.725, 8.729, 7.084], [6.249, 7.502, 0.612], [1.329, 7.599, 4.522], [3.31, 8.388, 3.318], [5.34, 9.081, 5.588], [5.717, 0.695, 3.411], [6.04, 3.071, 0.988], [5.244, 9.354, 8.715], [9.303, 7.173, 6.013], [8.029, 7.805, 2.613], [7.297, 5.338, 1.437], [1.365, 3.397, 7.59], [0.154, 3.471, 2.35], [8.919, 3.177, 9.927], [2.648, 0.216, 9.195], [0.53, 1.713, 4.835], [0.526, 0.402, 7.526], [8.832, 6.917, 0.203], [2.6, 3.603, 1.328], [6.136, 1.714, 5.642], [2.164, 1.157, 2.699], [4.118, 3.292, 9.179], [3.695, 7.949, 0.238], [9.575, 5.42, 8.199]], "Si": [[7.632, 6.981, 1.307], [4.046, 9.509, 9.768], [0.683, 6.401, 5.461], [1.88, 7.718, 2.977], [4.918, 6.824, 9.939], [9.448, 2.394, 1.294], [6.804, 0.011, 8.802], [2.023, 1.786, 4.191], [5.86, 4.56, 1.827], [1.647, 9.383, 8.099], [1.163, 4.971, 7.993], [5.749, 2.999, 9.282], [6.289, 0.251, 4.9], [6.144, 4.928, 4.989], [3.317, 4.461, 0.146]], "Ti": [[6.954, 2.866, 6.902], [1.636, 4.378, 2.928]]}}, "structure_relaxed_by_dft": {"cubic_cell_side_angstrom": 9.954, "positions_angstrom": {"Mg": [[4.727, 2.68, 4.482], [0.052, 2.147, 8.446], [8.25, 4.869, 9.515], [5.943, 7.78, 6.954], [9.342, 3.437, 5.043], [3.421, 9.096, 5.347], [2.904, 6.932, 7.912], [3.901, 0.164, 2.865], [9.237, 9.588, 1.543], [9.109, 7.454, 8.057], [7.905, 7.634, 4.589], [2.905, 4.13, 6.151], [6.61, 1.155, 1.694], [2.401, 1.629, 0.852], [9.355, 0.554, 5.912], [1.048, 6.957, 0.488]], "N": [[4.659, 5.363, 0.812], [1.774, 5.841, 6.6], [5.682, 4.321, 3.454], [2.563, 3.461, 4.206], [2.21, 5.46, 9.286], [6.46, 1.666, 8.489]], "O": [[4.876, 6.714, 8.289], [7.845, 9.649, 4.93], [0.955, 8.078, 8.786], [0.498, 1.325, 0.491], [0.929, 8.455, 1.894], [1.931, 6.201, 2.372], [0.29, 5.12, 4.447], [8.492, 1.446, 2.191], [4.93, 4.162, 5.941], [4.396, 0.57, 1.013], [8.708, 2.287, 6.794], [6.353, 6.509, 5.323], [3.288, 1.065, 4.938], [7.531, 8.854, 7.828], [6.644, 4.152, 8.468], [7.492, 4.152, 5.514], [7.483, 9.89, 0.338], [2.725, 8.716, 7.075], [6.268, 7.489, 0.562], [1.175, 7.614, 4.503], [3.259, 8.415, 3.426], [5.364, 9.099, 5.591], [5.725, 0.699, 3.424], [6.062, 3.078, 0.995], [5.231, 9.364, 8.712], [9.233, 7.128, 6.046], [8.029, 7.814, 2.599], [7.296, 5.351, 1.454], [1.406, 3.396, 7.616], [0.161, 3.451, 2.356], [8.931, 3.161, 9.933], [2.637, 0.203, 9.207], [0.526, 1.711, 4.792], [0.544, 0.403, 7.514], [8.841, 6.9, 0.204], [2.606, 3.593, 1.307], [6.181, 1.709, 5.66], [2.204, 1.157, 2.702], [4.142, 3.28, 9.172], [3.703, 7.953, 0.257], [9.571, 5.397, 8.2]], "Si": [[7.637, 6.985, 1.295], [4.039, 9.507, 9.775], [0.617, 6.387, 5.457], [1.849, 7.733, 3.02], [4.921, 6.824, 9.915], [9.46, 2.378, 1.289], [6.797, 9.943, 8.83], [2.025, 1.811, 4.172], [5.863, 4.565, 1.834], [1.651, 9.37, 8.095], [1.157, 4.964, 7.984], [5.78, 3.004, 9.28], [6.321, 0.258, 4.906], [6.095, 4.926, 5.005], [3.33, 4.456, 0.13]], "Ti": [[7.016, 2.845, 6.916], [1.623, 4.395, 2.918]]}}, "run_times": ["a learned potential's quench at 7 K/ps in LAMMPS, 4 melts to a run, 4 runs (397 to 399 atoms): 3,172 to 4,195 s each on 4 vCPUs (AMD EPYC).", "a learned potential's quench of 6 small cells in LAMMPS (80 atoms): 386 s on 4 vCPUs (AMD EPYC).", "r²SCAN relaxation, 6 runs (80 to 83 atoms): 23 to 124 s each on 16 vCPUs (Intel Xeon).", "r²SCAN single point, 6 runs (80 to 83 atoms): 7 to 27 s each on 16 vCPUs (Intel Xeon).", "HSE06 single point, 6 runs (80 to 83 atoms): 18 to 34 s each on 16 vCPUs (Intel Xeon)."]}